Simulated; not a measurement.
{"formula": "Ni3AuGe6", "space_group": "R-3m", "property": "plasma frequency and Fermi velocity", "method": {"name": "r²SCAN", "program": "The DFT code and BoltzTraP2 26.3.1", "known_error": "In our tests on 28 metals, its plasma frequencies missed the measured ones by 13% in the median and were mostly too high, most of all in the magnets Fe and FeSn, at 1.7 and 2.6 times the measured."}, "notes": ["BoltzTraP2 interpolated the bands from 420 irreducible k-points. The sums over the Fermi surface are at 300 K, without spin–orbit coupling. The plasma frequency is Drude's, unscreened. All electrons are taken to have one mean free path λ, which isn't calculated. Correlations that make electrons heavier are left out."], "structure": {"cell": {"a": 3.92, "c": 35.354}, "sites": [["Ni", "3a", 0, 0, 0], ["Ni", "6c", 0, 0, 0.4267], ["Au", "3b", 0, 0, 0.5], ["Ge", "6c", 0, 0, 0.0702], ["Ge", "6c", 0, 0, 0.211], ["Ge", "6c", 0, 0, 0.3585]], "relaxed_in": "r²SCAN", "starting_structure": "a guess, made by putting other elements into another crystal's structure, and relaxing or resizing it with learned potentials"}, "values": {"plasma_frequency_eV": 5.29, "rms_fermi_velocity_1e5_m_per_s": 7.41, "resistivity_times_mean_free_path_1e-16_ohm_m2": 13.7, "lowest_plasma_frequency_eV": 3.51, "highest_plasma_frequency_eV": 5.99, "resistivity_times_mean_free_path_along_best_axis_1e-16_ohm_m2": 10.9, "resistivity_times_mean_free_path_along_worst_axis_1e-16_ohm_m2": 27.9}, "ground_state": {"method": "r²SCAN", "program": "dft", "energy_above_hull_meV_per_atom": 37, "magnetic_order": "none"}, "notes_on_the_results": {"notes": ["The plasma frequency is 5.99 eV in the ab plane and 3.51 along c, with a root mean square of 5.29. On their own k-mesh, these sums have 0.31 states per eV and atom at the Fermi level.", "The resistivity times λ is 10.9 × 10⁻¹⁶ Ω m² in the ab plane and 27.9 along c, with a harmonic mean of 13.7."]}, "run_times": {"this_property": ["r²SCAN single point with band energies (10 atoms, 392 k-points, bands at 66 k-points): 21 s on 4 vCPUs (AMD EPYC).", "r²SCAN single point with band energies, 4 runs (10 atoms, 392 k-points): from 11 s (bands at 160 k-points) to 20 s (bands at 320 k-points) on 16 vCPUs, summing to 69 s.", "BoltzTraP2, band interpolation and Boltzmann transport, 3 runs (10 atoms, 9 bands): from 11 s (66 irreducible k-points) to 12 s (160 irreducible k-points) on 4 vCPUs (AMD EPYC), summing to 34 s.", "Together these used 22 vCPU-minutes."]}}